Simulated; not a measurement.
{"formula": "Cm2SCl4", "space_group": "C2/c", "property": "orbital make-up of the electronic states", "method": {"name": "r²SCAN, with Löwdin's projections of the states", "program": "our DFT code", "known_error": "In our tests on 61 crystals, our DFT code and VASP agreed within 0.05 eV on a centre and 1 point on a share nine times in ten, but another choice of orbitals often changes a share by 10 to 60% of itself, and typically moves a centre by 0.1 eV, or by 0.3 for an early metal's d and 0.7 for a metal's p."}, "notes": ["Our DFT code projects the states on free atoms' orbitals, made orthogonal by Löwdin's method, and our own script averages over energy, so counts and shares are approximate.", "A shell's centre is the mean energy of the middle 80% of its filled states, over all its element's atoms, and its marks are the means around their 10% and 90% points. Its count includes its share of the bonds, so a formally empty shell has one too.", "Energies are from the valence-band top, and states are counted down to −12 eV, or −17 for Cm 6d, S 3p and Cl 3p. A shell may have gaps between its marks, so its centre is a mean and needn't be a level. Weight in a distant band can pull a mark far out, and the centre too.", "In reality the 5f states of Cm are much changed by spin–orbit coupling and by correlation, which are left out, so their figures are only a rough guide.", "The shares of the highest filled and the lowest empty state are means over any states that are degenerate with them. Those within 0.3 eV can differ, since a flatter band nearby can outweigh that state.", "The rest of the states lies in shells that aren't named, such as most elements' outer s, or in no orbital, as between the atoms. Most metals' empty p shells aren't projected on, so their neighbours' counts and shares take in part of that weight.", "The d shell of Cm is wide enough to take in part of the neighbours' states, so its weight in the filled states can be too high.", "The remaining notes are on the crystal's structure and ground state.", "Nearly all the compounds of Cm from which the hull is built are copies of like elements' compounds, so a missing competing phase is likelier than usual.", "The gap of a halide in r²SCAN is typically 25 to 35% too narrow, by our tests.", "With spin–orbit coupling a gap in r²SCAN is usually too narrow, so it needn't be nearer the real one than the gap without.", "r²SCAN can choose the wrong magnetic order, or give one to a crystal that really has none."], "structure": {"cell": {"a": 15.327, "b": 6.451, "c": 7.043, "beta": 98.03}, "sites": [["Cm", "8f", 0.1071, 0.2068, 0.0769], ["S", "4e", 0, 0.9356, 0.25], ["Cl", "8f", 0.0885, 0.3952, 0.4246], ["Cl", "8f", 0.2203, 0.0789, 0.8201]], "relaxed_in": "r²SCAN", "starting_structure": "a guess, made by putting other elements into another crystal's structure, with its cell estimated from like compounds, by learned potentials and a fit to DFT's volumes"}, "values": {"filled_shells": {"Cm 6d": {"electrons_per_atom": 1.7, "centre_eV": null, "lower_mark_eV": null, "upper_mark_eV": -0.7}, "Cm 5f": {"electrons_per_atom": 7.1, "centre_eV": -1.97, "lower_mark_eV": -2.6, "upper_mark_eV": -1.3}, "S 3p": {"electrons_per_atom": 4.6, "centre_eV": -1.04, "lower_mark_eV": -3.1, "upper_mark_eV": -0.2}, "Cl 3p": {"electrons_per_atom": 5.4, "centre_eV": -2.42, "lower_mark_eV": -3.7, "upper_mark_eV": -1.0}}, "shares_within_0.3_eV_of_the_valence_band_top_percent": {"S 3p": 58, "Cl 3p": 22, "Cm 5f": 10, "Cm 6d": 7, "the rest": 3}, "shares_within_0.3_eV_of_the_conduction_band_bottom_percent": {"Cm 5f": 95, "Cm 6d": 2, "Cl 3p": 1, "the rest": 1}, "shares_of_the_highest_filled_state_percent": {"S 3p": 61, "Cl 3p": 21, "Cm 5f": 10, "Cm 6d": 6, "the rest": 2}, "shares_of_the_lowest_empty_state_percent": {"Cm 5f": 96, "Cm 6d": 2, "the rest": 2}}, "ground_state": {"method": "r²SCAN", "program": "our DFT code", "energy_above_hull_meV_per_atom": 4, "magnetic_order": "antiferromagnetic"}, "notes_on_the_results": {"notes": ["Part of Cm 6d lies far down, among the s bands, which pull its lower mark down to −13.9 eV, and can pull its centre too, which comes out at −4.21 eV, so neither is given as a value."]}, "run_times": {"this_property": ["Our DFT code, r²SCAN single point with density of states (14 atoms, 100 k-points, 800-point k-mesh for the density of states, spin-polarised): 5.3 min on 16 vCPUs (Intel Xeon)."]}}